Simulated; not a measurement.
{"series": "Adsorption of CF2 on α-Al₂O₃(1-102)", "what_changes": "how the surface is ended", "about": "These values are gathered from the members' own records, and the series may have further members that aren't given here. A pair of members is compared in the methods that have both. The methods disagree on it if two put it in opposite orders, each by more than any stated margin, and it's otherwise too close to tell if one is within that margin. Signs are counted likewise. A percentage is null where the mean size is within the margin. Agreement between methods doesn't show that they're right.", "quantities": [{"quantity": "adsorption energy, in eV", "methods_and_checks": ["Plane-wave PAW DFT, with one adsorbate in a periodic slab's cell. A learned potential proposed the poses, r²SCAN+rVV10 relaxed the best, and the other functionals took its lowest structure, which they relaxed again on metals and left as it was elsewhere, so another form may be lower in them. Each value is for the lowest structure found in which the adsorbate stays whole, counted from the clean slab and the free adsorbate, and is negative for binding. A member that reacted in every start, or in effect in its lowest structure, is missing. Reactions weren't searched for and no barrier was calculated, so a member with no remark on a lower product may be only metastable too. Members can also differ in their cell, as each one's coverage shows, and unlike surfaces in their slab's thickness and in how fully they're ended."], "members": [{"member": "bare α-Al₂O₃(1-102)", "note": "0.8 per nm²; C bonded to the surface's O at 1.42 Å, with 1 Al–O bond of the slab opened; the search also met a lower product of a reaction, at -3.77 eV in r²SCAN+rVV10; its class is unchecked against measurements", "r²SCAN+rVV10": -1.43, "rev-vdW-DF2": -1.29, "RPBE-D3": -1.08, "HSE06-D3": -1.45, "ωB97M-V": -1.25}, {"member": "fluorinated α-Al₂O₃(1-102), with 8.2 terminal F and 8.2 bridging F per nm²", "note": "0.8 per nm²; C bonded to the surface's Al at 2.10 Å, with 2 Al–O and 1 Al–F bonds of the slab opened; counted from a metastable form of the clean slab; its class is unchecked against measurements", "r²SCAN+rVV10": -1.66, "rev-vdW-DF2": -1.45, "RPBE-D3": -1.3, "HSE06-D3": -1.48, "ωB97M-V": -1.47}, {"member": "hydroxylated α-Al₂O₃(1-102), with 4.1 terminal OH and 4.1 bridging OH per nm²", "note": "0.8 per nm²; C bonded to the surface's O at 1.51 Å, hydrogen-bonded; counted from a metastable form of the clean slab; the search also met a lower product of a reaction, at -3.89 eV in r²SCAN+rVV10; its class is unchecked against measurements", "r²SCAN+rVV10": -1.76, "rev-vdW-DF2": -1.56, "RPBE-D3": -1.36, "HSE06-D3": -1.68, "ωB97M-V": -1.6}], "agreement": {"margin": 0.05, "all methods": {"on_each_member's_sign": {"agree": 3, "disagree": 0}, "on_each_pair's_order": {"agree": 2, "disagree": 0, "too_close_to_tell": 1}}, "rev-vdW-DF2 against r²SCAN+rVV10": {"on_each_member's_sign": {"agree": 3, "disagree": 0}, "on_each_pair's_order": {"agree": 3, "disagree": 0}, "mean_difference": 0.183, "mean_absolute_difference_as_percent_of_the_mean_size": 11.3, "mean_absolute_difference_in_changes_between_members_as_percent_of_their_mean_size": 21.2}, "RPBE-D3 against r²SCAN+rVV10": {"on_each_member's_sign": {"agree": 3, "disagree": 0}, "on_each_pair's_order": {"agree": 3, "disagree": 0}, "mean_difference": 0.37, "mean_absolute_difference_as_percent_of_the_mean_size": 22.9, "mean_absolute_difference_in_changes_between_members_as_percent_of_their_mean_size": 15.2}, "HSE06-D3 against r²SCAN+rVV10": {"on_each_member's_sign": {"agree": 3, "disagree": 0}, "on_each_pair's_order": {"agree": 2, "disagree": 0, "too_close_to_tell": 1}, "mean_difference": 0.08, "mean_absolute_difference_as_percent_of_the_mean_size": 5.8, "mean_absolute_difference_in_changes_between_members_as_percent_of_their_mean_size": 60.6}, "ωB97M-V against r²SCAN+rVV10": {"on_each_member's_sign": {"agree": 3, "disagree": 0}, "on_each_pair's_order": {"agree": 3, "disagree": 0}, "mean_difference": 0.177, "mean_absolute_difference_as_percent_of_the_mean_size": 10.9, "mean_absolute_difference_in_changes_between_members_as_percent_of_their_mean_size": 9.1}}}]}